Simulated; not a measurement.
{"material": "amorphous Ge₁₃Ga₈Te₄₁.₁Se₃₇.₉", "family": "chalcogenide glasses", "design": {"Ge": 13, "As": 0, "Sb": 0, "Si": 0, "Ga": 8, "chalcogens": {"Te": 52, "Se": 48}}, "nominal_atomic_percent": {"Ge": 13, "Ga": 8, "Te": 41.08, "Se": 37.92}, "method": "One small cell of this glass, which a learned potential quenched from the melt. r²SCAN-D3 in the DFT code relaxed the atoms without spin, in a cell whose volume the potential had set, and HSE06 was run on the result. A gap lies between a cell's highest filled and lowest empty levels at Γ. The gap without tail states leaves about four orbitals per hundred atoms out of each band. The formation energy is from the elements' crystals, with no correction. The quench is many orders of magnitude faster than any real melt's, and the glass has no hydrogen or pores, so a deposited film may be denser or lighter. This composition may crystallise or unmix when it is really melted. In tests r²SCAN-D3 lowered the potential's resting cells by 20 to 75 meV/atom, so the potential's structures are approximate.", "check_against_measurements": "None of these values has been checked against measurements.", "atoms_in_the_cell": {"Ga": 6, "Ge": 11, "Se": 30, "Te": 33}, "shows_crystalline_order": false, "formation_energy_ev_per_atom": -0.104, "r2scan_gap_ev": 0.263, "r2scan_gap_without_tail_states_ev": 0.969, "hse06_gap_ev": 0.412, "hse06_gap_without_tail_states_ev": 1.331, "relaxation": {"converged": true, "steps": 13, "energy_change_ev": -2.005, "largest_force_left_ev_per_angstrom": 0.047}, "structure_from_the_learned_potential": {"cubic_cell_side_angstrom": 13.84, "positions_angstrom": {"Ga": [[9.824, 3.919, 11.445], [1.782, 2.158, 11.683], [1.338, 10.127, 12.733], [12.93, 11.97, 1.133], [9.273, 6.858, 13.536], [0.071, 8.31, 10.076]], "Ge": [[6.911, 2.233, 10.436], [10.091, 1.667, 4.957], [10.176, 6.637, 2.953], [7.364, 2.364, 13.4], [6.96, 0.151, 4.817], [12.21, 3.943, 4.638], [13.652, 4.991, 10.564], [12.608, 12.728, 4.658], [7.435, 0.065, 2.326], [3.267, 13.333, 11.561], [4.877, 11.765, 6.064]], "Se": [[0.0, 9.782, 0.859], [11.308, 6.435, 0.923], [10.988, 11.259, 8.294], [10.971, 2.74, 3.007], [6.284, 3.946, 11.98], [13.814, 13.497, 2.784], [12.71, 10.329, 4.763], [13.423, 6.858, 11.969], [8.941, 2.835, 9.449], [7.284, 0.446, 11.971], [9.591, 3.015, 13.688], [10.26, 13.159, 4.978], [3.796, 1.462, 12.764], [2.869, 11.876, 13.369], [0.171, 10.594, 10.731], [8.807, 9.256, 13.549], [2.154, 7.578, 9.006], [1.486, 0.261, 10.218], [10.623, 11.54, 1.831], [11.753, 6.28, 4.729], [7.711, 7.122, 6.701], [7.851, 2.243, 5.521], [1.806, 7.376, 2.837], [6.286, 2.068, 1.635], [2.051, 4.249, 10.556], [11.448, 2.767, 6.565], [9.569, 6.246, 11.246], [7.183, 12.227, 6.449], [0.717, 3.587, 4.329], [7.244, 6.03, 0.809]], "Te": [[0.102, 13.656, 6.751], [6.441, 7.545, 10.404], [3.455, 11.359, 8.246], [12.553, 5.44, 8.211], [4.228, 0.354, 4.976], [6.028, 11.886, 1.576], [9.089, 11.153, 9.998], [1.659, 7.727, 6.528], [4.715, 9.525, 4.654], [9.358, 8.929, 6.01], [8.0, 5.211, 3.063], [3.358, 4.018, 1.176], [5.263, 12.461, 10.059], [0.712, 4.619, 0.898], [5.164, 9.336, 12.027], [4.087, 6.293, 2.609], [12.242, 2.861, 11.041], [10.636, 10.065, 12.003], [11.981, 13.575, 8.699], [8.984, 8.954, 3.3], [0.792, 10.409, 6.497], [5.86, 8.489, 7.856], [5.303, 4.559, 8.202], [2.62, 9.889, 2.828], [12.762, 13.233, 12.671], [1.608, 3.364, 6.705], [3.677, 13.084, 2.434], [3.883, 4.712, 5.878], [13.727, 2.0, 13.644], [2.861, 7.96, 12.555], [5.087, 1.828, 8.657], [11.849, 8.055, 8.482], [9.763, 13.782, 1.065]]}}, "structure_relaxed_by_dft": {"cubic_cell_side_angstrom": 13.84, "positions_angstrom": {"Ga": [[9.462, 4.005, 11.475], [1.72, 2.094, 11.681], [1.532, 9.982, 12.706], [12.985, 11.858, 1.088], [9.135, 6.969, 13.534], [0.134, 8.337, 10.126]], "Ge": [[6.813, 2.273, 10.429], [10.26, 1.695, 4.929], [10.116, 6.688, 3.021], [7.217, 2.37, 13.47], [7.047, 0.145, 4.662], [12.284, 4.063, 4.594], [13.686, 5.071, 10.699], [12.785, 12.759, 4.55], [7.757, 13.829, 2.23], [3.32, 13.36, 11.641], [5.003, 11.693, 6.021]], "Se": [[0.221, 9.725, 0.875], [11.162, 6.68, 0.925], [10.897, 11.37, 8.117], [11.171, 2.739, 2.982], [6.238, 3.992, 12.03], [0.125, 13.464, 2.642], [12.706, 10.387, 4.897], [13.516, 6.937, 12.082], [8.828, 2.92, 9.432], [7.198, 0.454, 11.953], [9.461, 3.008, 13.657], [10.447, 13.196, 4.841], [3.69, 1.474, 12.882], [3.257, 11.611, 13.241], [0.295, 10.598, 10.771], [8.688, 9.373, 13.16], [2.127, 7.538, 9.024], [1.413, 0.071, 10.388], [10.71, 11.435, 1.738], [11.862, 6.381, 4.638], [7.197, 6.873, 6.615], [8.01, 2.151, 5.585], [1.816, 7.357, 3.245], [6.306, 1.931, 1.742], [2.008, 4.159, 10.489], [11.488, 2.924, 6.55], [9.472, 6.321, 11.265], [7.275, 12.273, 6.358], [0.789, 3.679, 4.444], [7.157, 6.289, 0.959]], "Te": [[0.298, 13.624, 6.662], [6.776, 7.971, 9.996], [3.603, 11.368, 8.212], [12.165, 5.411, 8.585], [4.255, 0.088, 4.774], [6.237, 11.784, 1.603], [9.529, 11.477, 10.214], [1.262, 7.582, 6.584], [4.868, 9.533, 4.594], [9.084, 8.53, 6.231], [8.114, 5.011, 2.934], [3.235, 3.899, 1.629], [5.332, 12.726, 9.993], [0.627, 4.541, 1.214], [5.344, 9.192, 11.962], [4.041, 6.448, 2.416], [12.13, 3.037, 11.147], [10.878, 9.748, 11.925], [12.008, 13.699, 8.396], [9.109, 9.041, 3.574], [0.878, 10.43, 6.575], [5.341, 8.39, 7.586], [5.087, 4.698, 8.393], [2.53, 9.845, 2.849], [12.468, 13.208, 12.652], [1.156, 3.57, 7.046], [3.751, 12.843, 2.164], [3.479, 4.856, 6.247], [13.453, 2.06, 13.486], [2.993, 7.756, 12.325], [4.956, 1.795, 8.717], [11.936, 8.112, 8.5], [10.173, 13.686, 0.626]]}}, "run_times": ["a learned potential's quench at 0.5 K/ps in LAMMPS, 4 melts to a run, 4 runs (399 to 401 atoms): 4,072 to 4,261 s each on 4 vCPUs (Intel Xeon).", "a learned potential's quench of 6 small cells in LAMMPS (78 atoms): 204 s on 4 vCPUs (AMD EPYC).", "r²SCAN-D3 relaxation, 6 runs (77 to 81 atoms): 191 to 963 s each on 16 vCPUs (AMD EPYC, Intel Xeon).", "r²SCAN-D3 single point, 6 runs (77 to 81 atoms): 12 to 38 s each on 16 vCPUs (AMD EPYC, Intel Xeon).", "HSE06 single point, 6 runs (77 to 81 atoms): 38 to 59 s each on 16 vCPUs (AMD EPYC, Intel Xeon)."]}